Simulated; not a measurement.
{"title": "Diffusion of Cl through Ta₄N₅, as an interstitial", "series": ["Cl in conducting nitrides, between the sites", "Light impurities in Ta₄N₅, between the sites"], "method": "Plane-wave PAW DFT in VASP 6.6.1, in a neutral periodic cell of the ideal crystal, of fixed size, with no spin–orbit coupling. The supercells have no spin, though PBEsol tested the guest's main structures for a moment. The learned potentials PET-MAD-S 1.6 and PET-OMat-S 1.0 proposed structures and shaped the optimiser's steps, and give none of the values. r²SCAN relaxed them with quicker settings: a coarse 2×2×2 k-mesh, a smearing of 0.2 eV, a cutoff of 400 eV, and softer PAW datasets, some with fewer semicore shells. Those also gave the guest's force constants, by central differences with the host held still. Its final energies are single points at 500 eV, with the recommended or harder datasets, on a 5×5×5 mesh in the coarse mesh's density (Harris's energy), extrapolated from a smearing of 0.1 eV to none. For those each structure was given any symmetry that it had within 0.1 Å, and stretched to those datasets' lattice, which was relaxed at 800 eV. r²SCAN+rVV10, PBEsol and RPBE gave single points at those structures on the coarse mesh, stretched to each one's own lattice (for r²SCAN+rVV10 only to first order, by the pressure), and take r²SCAN's correction for the mesh and its force constants. Each relaxed its own gases and elements.", "search": "Between them the potentials found 109 forms and tried 431 paths. r²SCAN's runs on those that could matter numbered 135 for single points, 6 for relaxations and 17 for searches for saddles. Each new saddle that converged was followed down to its ends. Twenty random cases were searched again, harder and from another seed but with the same potentials. They gave no path that was over 0.02 eV (1%) lower. The guest may push out a host atom that stays near, but the crystal has no other defect. In a real film, grain boundaries are often much faster than the lattice.", "definitions": "A migration barrier is the highest saddle of the lowest path found on which the guest can travel without end in those directions, over its lowest form. Directions are on the conventional cell's three axes. The diffusivity is a lone interstitial's, from harmonic transition-state theory for each hop found, summed over the crystal's network of them. It counts only the guest's own vibrations, and leaves out the host's, tunnelling, recrossing, expansion, melting and changes of phase. The theory fails where a barrier is under a few kT, and an error of 0.1 eV is 0.75 decades at 400 °C. The activation energy and D₀ are those of the tangent to ln D against 1/kT. The permeability is the interstitials' steady flux times a film's thickness, with 1 bar of each named gas on one side and no guest on the other. It assumes a dilute solution, surfaces in equilibrium with the gases, and that no compound of the guest forms, so under a reactive gas it's only a coefficient, to be scaled down to the guest's real activity. A relaxation volume is the defect's swelling of the crystal at a fixed shape: the rise in the cell's pressure times its volume, over the bulk modulus for an even scaling of the perfect crystal. A free crystal's can differ much where the crystal is anisotropic or its atoms shift under pressure, and a small one even in sign. The strain energy is roughly what the even swelling would release, and hasn't been taken off.", "known_errors": "We found no sound measurement for this sort of guest and host, so these values are unchecked. In tests, a still finer mesh moved barriers by up to 0.04 eV (3%) in eight cases, harder datasets at 600 eV by up to 0.01 eV (1%) in six, and a self-consistent density by as much in five. The fine mesh's own correction can be 0.2 eV (about 10%), so the path that the coarse one chose may not be quite the lowest. The cell's size wasn't tested. Relaxation volumes come from the coarse mesh, and were up to 12% off for five interstitials, and probably about 20% for copper's vacancy, though one doubtful test gave 50%. A hop that seemed to lie well under the highest had only one single point, which can miss its top.", "doubts": ["Some of these results are doubtful; see the notes after them."], "host": {"name": "Ta₄N₅", "structure": "rock salt with ordered vacancies on a fifth of the metal sites", "space_group": "I4/m (87)", "r²SCAN lattice constants, Å": [6.871, 6.871, 4.273], "r²SCAN bulk modulus, under a uniform stretch with no relaxation, GPa": 336, "supercell": "135 sites, about 13 Å or more from their images", "formation energy, eV per atom": {"r²SCAN": -1.24, "r²SCAN+rVV10": -1.31, "PBEsol": -1.26, "RPBE": -0.89}, "r²SCAN mean Bader charges, e": {"Ta": 2.13, "N": -1.7}}, "traps": "In r²SCAN, the N vacancy binds this guest by 4.36 eV. In r²SCAN, the Ta vacancy binds this guest by 0.91 eV. That vacancy isn't a plain one: with the guest a host atom leaves its site. With vacancies in equilibrium, r²SCAN has at most about 10^-12 of the guests as interstitials at 400 °C. So a measured diffusivity would be that much lower, unless the guest moves faster with vacancies, which wasn't calculated. Such traps lower the effective diffusivity, but not the steady permeation by interstitials.", "values": {"migration barrier along [0 0 1], eV": {"static": {"r²SCAN": 3.02, "r²SCAN+rVV10": 3.23, "PBEsol": 3.16, "RPBE": 2.55}, "with zero-point energies": {"r²SCAN": 3.0, "r²SCAN+rVV10": 3.21, "PBEsol": 3.14, "RPBE": 2.53}}, "agreement": "r²SCAN, r²SCAN+rVV10, PBEsol and RPBE put the lowest static barrier from 2.55 to 3.23 eV, a spread of 23% of r²SCAN's value.", "directions": "No way in all three dimensions was established.", "diffusivity in the fastest direction": {"direction, in r²SCAN at 400 °C": "along [0 0 1]", "log₁₀ D, with D in m²/s": {"100 °C": {"r²SCAN": -46.6, "r²SCAN+rVV10": -49.4, "PBEsol": -48.5, "RPBE": -40.5}, "400 °C": {"r²SCAN": -28.5, "r²SCAN+rVV10": -30.0, "PBEsol": -29.5, "RPBE": -25.1}, "800 °C": {"r²SCAN": -20.1, "r²SCAN+rVV10": -21.0, "PBEsol": -20.7, "RPBE": -18.0}}, "activation energy at 400 °C, eV": {"r²SCAN": 3.01, "r²SCAN+rVV10": 3.22, "PBEsol": 3.15, "RPBE": 2.55}, "log₁₀ D₀ at 400 °C, with D₀ in m²/s": {"r²SCAN": -5.9, "r²SCAN+rVV10": -5.9, "PBEsol": -5.9, "RPBE": -6.0}}, "log₁₀ of the permeability in the fastest direction, in atoms m⁻¹ s⁻¹": {"under Cl₂": {"100 °C": {"r²SCAN": -88.2, "r²SCAN+rVV10": -87.3, "PBEsol": -90.2, "RPBE": -90.5}, "400 °C": {"r²SCAN": -41.1, "r²SCAN+rVV10": -40.6, "PBEsol": -42.3, "RPBE": -42.5}, "800 °C": {"r²SCAN": -19.3, "r²SCAN+rVV10": -18.9, "PBEsol": -20.0, "RPBE": -20.2}}, "under HCl and H₂": {"100 °C": {"r²SCAN": -101.5, "r²SCAN+rVV10": -100.5, "PBEsol": -103.0, "RPBE": -102.9}, "400 °C": {"r²SCAN": -48.7, "r²SCAN+rVV10": -48.1, "PBEsol": -49.5, "RPBE": -49.6}, "800 °C": {"r²SCAN": -24.2, "r²SCAN+rVV10": -23.8, "PBEsol": -24.7, "RPBE": -24.7}}}}, "the lowest form, in r²SCAN": {"form": "The guest lies 1.41 Å from the nearest site, which is one of N. Site with no atom of its own within 0.7 Å: N (1.4 Å from the guest). An atom of N (2.4 Å from the guest) lies off the sites, or shares one.", "guest's nearest atoms' distances, Å": {"N": [2.36, 2.48, 2.48, 2.48, 2.48, 2.86], "Ta": [2.5, 2.5, 2.5, 2.5]}, "guest's Bader charge, e": -0.57, "guest's Bader volume, Å³": 13.8, "quanta of the guest's vibrations, meV": [42, 42, 51], "relaxation volume, Å³": 9.6, "strain energy of the fixed cell, eV": 0.06, "atoms around the guest (x y z from it, Å)": "N 0.00 0.00 2.36; N -2.27 0.69 -0.74; N -0.69 -2.27 -0.74; N 0.69 2.27 -0.74; N 2.27 -0.69 -0.74; Ta -0.71 -1.86 1.50; Ta -1.86 0.71 1.50; Ta 1.86 -0.71 1.50; Ta 0.71 1.86 1.50; N 0.00 0.00 -2.86; Ta -2.79 -1.54 -0.75; Ta -1.54 2.79 -0.75; Ta 1.54 -2.79 -0.75; Ta 2.79 1.54 -0.75; N 1.27 -2.78 1.39; N -1.27 2.78 1.39; N 2.78 1.27 1.39; N -2.78 -1.27 1.39"}, "the highest saddle for travel along [0 0 1], in r²SCAN": {"on a hop in which": "an atom of N moves 1.87 Å and the guest moves 1.07 Å", "form": "The guest lies 0.72 Å from the nearest site, which is one of N. Site with no atom of its own within 0.7 Å: N (0.7 Å from the guest). An atom of N (2.4 Å from the guest) lies off the sites, or shares one.", "guest's nearest atoms' distances, Å": {"N": [2.42, 2.63, 2.64, 2.78, 2.81, 2.96, 3.12], "Ta": [2.45, 2.46, 2.63, 2.73]}, "guest's Bader charge, e": -0.67, "guest's Bader volume, Å³": 17.0, "quanta of the guest's vibrations, meV": [27, 41, 47], "relaxation volume, Å³": 22.4, "strain energy of the fixed cell, eV": 0.35, "atoms around the guest (x y z from it, Å)": "N 1.88 0.74 -1.34; Ta -2.12 0.98 -0.72; Ta -0.77 -2.22 -0.73; N -2.06 0.73 1.45; Ta 1.02 2.34 -0.64; N -0.48 -2.16 1.44; Ta 2.43 -1.01 -0.74; N 2.36 -0.55 1.37; N 0.85 2.25 1.45; N -2.62 -1.19 -0.69; N -1.09 2.84 -0.68; N 1.38 -2.75 -0.70; Ta -2.58 -1.45 1.48; N -1.92 0.69 -2.79; Ta -1.36 2.83 1.49; Ta 1.67 -2.67 1.49; N -0.42 -2.04 -2.80"}, "path": {"about": "These hops can be repeated without end, with any steps between forms that differ by under 0.35 Å, which are taken to have no barrier and aren't listed. Energies here are r²SCAN's with the quicker settings, which can be 0.1 eV or more off, over form A, which is the lowest. A form with no energy wasn't fully relaxed in DFT, and its shape may be a learned potential's.", "forms": {"A": {"energy, eV": 0.0, "form": "The guest lies 1.41 Å from the nearest site, which is one of N. Site with no atom of its own within 0.7 Å: N (1.4 Å from the guest). An atom of N (2.4 Å from the guest) lies off the sites, or shares one.", "guest's nearest atoms' distances, Å": {"N": [2.36, 2.48, 2.48, 2.48, 2.48, 2.86], "Ta": [2.5, 2.5, 2.5, 2.5]}}, "B": {"energy, eV": 0.84, "form": "The guest lies 1.81 Å from the nearest site, which is one of N.", "guest's nearest atoms' distances, Å": {"N": [2.28, 2.44, 2.47, 2.49, 2.53, 2.72], "Ta": [2.49, 2.5, 2.93, 2.96]}}, "C": {"energy, eV": 2.0, "form": "The guest is on a site of N, 0.11 Å from its centre. An atom of N (2.9 Å from the guest) lies off the sites, or shares one.", "guest's nearest atoms' distances, Å": {"Ta": [2.49, 2.5, 2.51, 2.51], "N": [2.88, 2.95, 3.04, 3.04, 3.04, 3.04, 3.06, 3.11, 3.12, 3.14, 3.15, 3.16, 3.17]}}, "D": {"energy, eV": null, "form": "The guest is on a site of N, 0.5 Å from its centre. An atom of N (2.8 Å from the guest) lies off the sites, or shares one.", "guest's nearest atoms' distances, Å": {"Ta": [2.5, 2.5, 2.53, 2.54], "N": [2.75, 2.78, 2.79, 2.8, 2.83, 3.04, 3.05, 3.09, 3.1]}}, "E": {"energy, eV": null, "form": "The guest is on a site of N, 0.3 Å from its centre. An atom of N (2.8 Å from the guest) lies off the sites, or shares one.", "guest's nearest atoms' distances, Å": {"Ta": [2.44, 2.49, 2.49, 2.5], "N": [2.76, 2.87, 2.89, 2.89, 2.92, 3.02, 3.02, 3.09, 3.11]}}, "F": {"energy, eV": 1.05, "form": "The guest lies 1.08 Å from the nearest site, which is one of N. Site with no atom of its own within 0.7 Å: N (1.1 Å from the guest). An atom of N (2.4 Å from the guest) lies off the sites, or shares one.", "guest's nearest atoms' distances, Å": {"N": [2.45, 2.48, 2.5, 2.67, 2.67, 3.07, 3.17], "Ta": [2.49, 2.51, 2.57, 2.58]}}, "G": {"energy, eV": 1.05, "form": "The guest is on a site of N, 0.08 Å from its centre. Site with no atom of its own within 0.7 Å: N (3.2 Å from the guest). An atom of N (2.5 Å from the guest) lies off the sites, or shares one. An atom of N (3.8 Å from the guest) lies off the sites, or shares one.", "guest's nearest atoms' distances, Å": {"Ta": [2.45, 2.46, 2.57, 2.59], "N": [2.47, 2.99, 3.04, 3.04, 3.04, 3.04, 3.05, 3.07, 3.13, 3.13, 3.13, 3.13]}}}, "hops": [{"from": "A", "to": "B", "in which": "the guest moves 0.81 Å and an atom of N moves 0.66 Å", "top, eV": 0.88}, {"from": "B", "to": "A", "in which": "the guest moves 0.81 Å and an atom of N moves 0.66 Å", "top, eV": 0.88}, {"from": "A", "to": "C", "top, eV": null, "note": "No saddle was shown to join these forms. The path is a learned potential's or a straight one, which DFT checked only by single points."}, {"from": "C", "to": "D", "in which": "an atom of N moves 1.13 Å", "top, eV": 2.61}, {"from": "E", "to": "F", "top, eV": null, "note": "No saddle was shown to join these forms. The path is a learned potential's or a straight one, which DFT checked only by single points."}, {"from": "F", "to": "G", "in which": "an atom of N moves 1.87 Å and the guest moves 1.07 Å", "top, eV": 2.76}, {"from": "G", "to": "F", "in which": "an atom of N moves 1.87 Å and the guest moves 1.07 Å", "top, eV": 2.76}, {"from": "F", "to": "E", "top, eV": null, "note": "No saddle was shown to join these forms. The path is a learned potential's or a straight one, which DFT checked only by single points."}, {"from": "D", "to": "C", "in which": "an atom of N moves 1.13 Å", "top, eV": 2.61}, {"from": "C", "to": "A", "top, eV": null, "note": "No saddle was shown to join these forms. The path is a learned potential's or a straight one, which DFT checked only by single points."}]}, "notes_on_the_results": {"doubts": ["This crystal has empty places, and in the lowest interstitial at least one of its atoms has left its own site, which may take a high barrier. By the quicker settings, the guest in the undisturbed crystal lies about 0.8 eV higher, and would have a higher solution energy, a stronger binding to vacancies and perhaps a lower barrier, by up to that much.", "The fixed cell holds 0.35 eV of strain with the highest saddle, and in a larger one its energy would probably be lower by half of that or more.", "At a limiting saddle it's mostly the host's atoms that move, so its prefactor assumes a quantum of 20 meV for them."]}, "run_times": ["a perfect crystal, relaxed in r²SCAN in VASP, 3 runs (1 to 9 atoms): 60 to 4,619 s each on 32 vCPUs (AMD EPYC).", "a perfect crystal, relaxed in PBEsol in VASP, 2 runs (1 to 9 atoms): 65 to 3,890 s each on 32 vCPUs (AMD EPYC, Intel Xeon).", "a perfect crystal, relaxed in RPBE in VASP, 2 runs (1 to 9 atoms): 53 to 4,510 s each on 32 vCPUs (AMD EPYC).", "a perfect crystal, relaxed in r²SCAN+rVV10 in VASP, 2 runs (1 to 9 atoms): 73 to 2,811 s each on 32 vCPUs (AMD EPYC).", "a reference gas, relaxed in r²SCAN in VASP, with its vibrations, 4 runs (2 atoms): 197 to 351 s each on 16 vCPUs (AMD EPYC).", "a reference gas, relaxed in PBEsol in VASP, with its vibrations, 4 runs (2 atoms): 118 to 195 s each on 16 vCPUs (AMD EPYC).", "a reference gas, relaxed in RPBE in VASP, with its vibrations, 4 runs (2 atoms): 90 to 185 s each on 16 vCPUs (AMD EPYC).", "a reference gas, relaxed in r²SCAN+rVV10 in VASP, with its vibrations, 4 runs (2 atoms): 550 to 1,448 s each on 16 vCPUs (AMD EPYC).", "single points in r²SCAN and r²SCAN+rVV10 in VASP, with Bader charges by critic2, and r²SCAN's levels on the fine mesh, 5 runs (135 to 136 atoms): 3,514 to 14,260 s each on 32 vCPUs (AMD EPYC, Intel Xeon).", "a PBEsol single point in VASP, on the coarse mesh, 5 runs (135 to 136 atoms): 1,256 to 1,783 s each on 16 vCPUs (AMD EPYC, Intel Xeon).", "a RPBE single point in VASP, on the coarse mesh, 5 runs (135 to 136 atoms): 902 to 1,794 s each on 16 vCPUs (AMD EPYC, Intel Xeon).", "a search for forms and paths with the learned potential PET-MAD-S 1.6, which only proposes structures (136 atoms): 5,226 s on 8 vCPUs (AMD EPYC).", "a search for forms and paths with the learned potential PET-OMat-S 1.0, which only proposes structures (136 atoms): 3,973 s on 8 vCPUs (AMD EPYC).", "the choice of the next runs, with any further paths from the learned potential PET-MAD-S 1.6, 15 runs: 2 to 616 s each on 4 vCPUs (AMD EPYC, Intel Xeon).", "a r²SCAN single point in VASP, to screen a proposed structure, 135 runs (136 atoms): 583 to 1,938 s each on 16 vCPUs (AMD EPYC, Intel Xeon).", "a r²SCAN relaxation in VASP, with the guest's force constants, 6 runs (136 atoms): 2,162 to 4,832 s each on 32 vCPUs (AMD EPYC, Intel Xeon).", "a r²SCAN search for a saddle in VASP, with the guest's force constants and a descent to its ends, 13 runs (136 atoms): 2,811 to 23,231 s each on 32 vCPUs (AMD EPYC, Intel Xeon).", "a r²SCAN search for a saddle in VASP, from an elastic band, with the guest's force constants and a descent to its ends, 4 runs (136 atoms): 3,398 to 34,125 s each on 32 vCPUs (AMD EPYC, Intel Xeon).", "PBEsol single points in VASP, with and without spin, 2 runs (136 atoms): 2,698 to 3,107 s each on 16 vCPUs (AMD EPYC)."]}